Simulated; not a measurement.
{"formula": "La2NiRh3", "space_group": "R-3m", "property": "orbital make-up of the electronic states", "method": {"name": "r²SCAN, with Löwdin's projections of the states", "program": "our DFT code", "known_error": "In our tests on 61 crystals, our DFT code and VASP agreed within 0.05 eV on a centre and 1 point on a share nine times in ten, but another choice of orbitals often changes a share by 10 to 60% of itself, and typically moves a centre by 0.1 eV, or by 0.3 for an early metal's d and 0.7 for a metal's p."}, "notes": ["Our DFT code projects the states on free atoms' orbitals, made orthogonal by Löwdin's method, and our own script averages over energy, so counts and shares are approximate.", "A shell's centre is the mean energy of the middle 80% of its filled states, over all its element's atoms, and its marks are the means around their 10% and 90% points. Its count includes its share of the bonds, so a formally empty shell has one too.", "Energies are from the Fermi level, and states are counted down to −12 eV, or −17 for La 5d. A shell may have gaps between its marks, so its centre is a mean and needn't be a level. Weight in a distant band can pull a mark far out, and the centre too.", "Densities of states are of both spins, and are converged to about 5%, except beside narrow peaks and in dips. Those at the Fermi level are averaged over about 0.1 eV, so beside a steep edge they take in its tail.", "The rest of the states lies in shells that aren't named, such as most elements' outer s, or in no orbital, as between the atoms. Most metals' empty p shells aren't projected on, so their neighbours' counts and shares take in part of that weight.", "The d shell of La is wide enough to take in part of the neighbours' states, so its weight in the filled states and at the Fermi level can be too high.", "The f shell of La is empty in the free atom, so its count is mixed in from other states, and its weight in the filled states and at the Fermi level depends much on the projection."], "values": {"filled_shells": {"La 5d": {"electrons_per_atom": 2.3, "centre_eV": -2.76, "lower_mark_eV": -4.5, "upper_mark_eV": -0.9}, "La 4f": {"electrons_per_atom": 0.3, "centre_eV": -1.92, "lower_mark_eV": -3.6, "upper_mark_eV": -0.6}, "Ni 3d": {"electrons_per_atom": 8.8, "centre_eV": -1.68, "lower_mark_eV": -3.2, "upper_mark_eV": -0.7}, "Rh 4d": {"electrons_per_atom": 8.3, "centre_eV": -2.44, "lower_mark_eV": -4.1, "upper_mark_eV": -0.8}}, "states_at_the_fermi_level_per_eV_per_atom": 0.52, "mean_states_per_eV_per_atom_in_ranges_from_the_fermi_level": {"−1.5 to 0 eV": 1.43, "−0.3 to 0 eV": 0.51, "0 to 0.3 eV": 0.61, "0 to 1.5 eV": 0.67}, "shares_at_the_fermi_level_percent": {"Rh 4d": 46, "Ni 3d": 23, "La 5d": 18, "La 4f": 3, "the rest": 10}, "states_at_the_fermi_level_per_eV_per_atom_of_its_element": {"La 5d": 0.28, "La 4f": 0.046, "Ni 3d": 0.71, "Rh 4d": 0.48}}, "structure": {"cell": {"a": 5.473, "c": 12.504}, "sites": [["La", "6c", 0, 0, 0.372], ["Ni", "3a", 0, 0, 0], ["Rh", "9d", 0.5, 0, 0.5]], "relaxed_in": "r²SCAN", "starting_structure": "a guess, made by putting other elements into another crystal's structure, and relaxing or resizing it with learned potentials"}, "ground_state": {"method": "r²SCAN", "program": "our DFT code", "energy_above_hull_meV_per_atom": 0, "magnetic_order": "none"}, "notes_on_the_results": {"notes": ["Within 1.5 eV of the Fermi level the density of states, per eV and atom and averaged over about 0.1 eV, is highest (2.91) at −1.10 eV. It stays above half of that from −2.18 to −0.93 eV, which reaches beyond those 1.5 eV. Within 1.5 eV of the Fermi level it is lowest (0.45) at +1.00 eV."]}, "run_times": {"this_property": ["Our DFT code, r²SCAN single point with density of states (6 atoms, 8×8×8 k-mesh, 15×15×15 k-mesh for the density of states): 17 s on 16 vCPUs (AMD EPYC)."]}}